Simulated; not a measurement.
{"series": "The Σ51 (117)[1-10] symmetric tilt boundary in fluorite crystals", "what_changes": "the crystal", "about": "These values are gathered from the members' own records, and the series may have further members that aren't given here. A pair of members is compared in the methods that have both. The methods disagree on it if two put it in opposite orders, each by more than any stated margin, and it's otherwise too close to tell if one is within that margin. Signs are counted likewise. A percentage is null where the mean size is within the margin. Agreement between methods doesn't show that they're right.", "quantities": [{"quantity": "the boundary's energy, in J/m²", "methods_and_checks": ["DFT at 0 K in the DFT code, on the lowest form that a search with potentials found, but for any that was set aside. r²SCAN relaxed it, and PBEsol and RPBE are single points, scaled to their own bulk volumes. The boundary has the crystal's own composition. The parted faces keep the boundary's repeat, with no larger reconstruction, and may keep part of the boundary. A larger repeat or a further search may find a weaker cut. Our energies of conducting compounds' boundaries have no lab check, as we found no usable measurement."], "members": [{"member": "CoSi2", "note": "So one of another composition may be lower. The grains are distorted even in their middles (an atom's neighbours lie up to 0.20 Å from their places), so the two boundaries interact. ", "r²SCAN": 1.118, "PBEsol": 1.003, "RPBE": 0.905}, {"member": "NiSi2", "note": "Few or none of the search's random starts led straight to this form, so a lower one may well exist. The grains are distorted even in their middles (an atom's neighbours lie up to 0.17 Å from their places), so the two boundaries interact. ", "r²SCAN": 0.923, "PBEsol": 1.018, "RPBE": 0.792}], "agreement": {"margin": 0.02, "all methods": {"on_each_member's_sign": {"agree": 2, "disagree": 0}, "on_each_pair's_order": {"agree": 0, "disagree": 0, "too_close_to_tell": 1}}, "PBEsol against r²SCAN": {"on_each_member's_sign": {"agree": 2, "disagree": 0}, "on_each_pair's_order": {"agree": 0, "disagree": 0, "too_close_to_tell": 1}, "mean_difference": -0.01, "mean_absolute_difference_as_percent_of_the_mean_size": 10.3, "mean_absolute_difference_in_changes_between_members_as_percent_of_their_mean_size": 107.7}, "RPBE against r²SCAN": {"on_each_member's_sign": {"agree": 2, "disagree": 0}, "on_each_pair's_order": {"agree": 1, "disagree": 0}, "mean_difference": -0.172, "mean_absolute_difference_as_percent_of_the_mean_size": 16.9, "mean_absolute_difference_in_changes_between_members_as_percent_of_their_mean_size": 42.1}}}, {"quantity": "the work of separation, in J/m²", "methods_and_checks": ["DFT at 0 K in the DFT code, on the lowest form that a search with potentials found, but for any that was set aside. r²SCAN relaxed it, and PBEsol and RPBE are single points, scaled to their own bulk volumes. The boundary has the crystal's own composition. The parted faces keep the boundary's repeat, with no larger reconstruction, and may keep part of the boundary. A larger repeat or a further search may find a weaker cut. Our energies of conducting compounds' boundaries have no lab check, as we found no usable measurement."], "members": [{"member": "CoSi2", "note": "So one of another composition may be lower. The grains are distorted even in their middles (an atom's neighbours lie up to 0.20 Å from their places), so the two boundaries interact. ", "r²SCAN": 3.58, "PBEsol": 3.88, "RPBE": 2.86}, {"member": "NiSi2", "note": "Few or none of the search's random starts led straight to this form, so a lower one may well exist. The grains are distorted even in their middles (an atom's neighbours lie up to 0.17 Å from their places), so the two boundaries interact. ", "r²SCAN": 2.47, "PBEsol": 2.67, "RPBE": 1.85}], "agreement": {"margin": 0.04, "all methods": {"on_each_member's_sign": {"agree": 2, "disagree": 0}, "on_each_pair's_order": {"agree": 1, "disagree": 0}}, "PBEsol against r²SCAN": {"on_each_member's_sign": {"agree": 2, "disagree": 0}, "on_each_pair's_order": {"agree": 1, "disagree": 0}, "mean_difference": 0.25, "mean_absolute_difference_as_percent_of_the_mean_size": 8.3, "mean_absolute_difference_in_changes_between_members_as_percent_of_their_mean_size": 9.0}, "RPBE against r²SCAN": {"on_each_member's_sign": {"agree": 2, "disagree": 0}, "on_each_pair's_order": {"agree": 1, "disagree": 0}, "mean_difference": -0.67, "mean_absolute_difference_as_percent_of_the_mean_size": 22.1, "mean_absolute_difference_in_changes_between_members_as_percent_of_their_mean_size": 9.0}}}, {"quantity": "the excess volume, in Å³/Å²", "methods_and_checks": ["DFT at 0 K in the DFT code, on the lowest form that a search with potentials found, but for any that was set aside. r²SCAN relaxed it, and PBEsol and RPBE are single points, scaled to their own bulk volumes. The boundary has the crystal's own composition. The parted faces keep the boundary's repeat, with no larger reconstruction, and may keep part of the boundary. A larger repeat or a further search may find a weaker cut. Our energies of conducting compounds' boundaries have no lab check, as we found no usable measurement."], "members": [{"member": "CoSi2", "note": "So one of another composition may be lower. The grains are distorted even in their middles (an atom's neighbours lie up to 0.20 Å from their places), so the two boundaries interact. ", "r²SCAN": 0.1}, {"member": "NiSi2", "note": "Few or none of the search's random starts led straight to this form, so a lower one may well exist. The grains are distorted even in their middles (an atom's neighbours lie up to 0.17 Å from their places), so the two boundaries interact. ", "r²SCAN": 0.56}]}]}